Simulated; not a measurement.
{"material": "Cmcm TlI(010) on P6₃/mmc BaAgP(0001)", "family": "junctions of semiconductors and insulators", "design": {"substrate": "BaAgP", "film": "TlI", "fit": 1}, "method": "One abrupt interface between two stoichiometric slabs in vacuum, at 0 K, with the film strained to the substrate. Indices are on the axes of each space group's standard setting. Each crystal was relaxed beforehand in r²SCAN+rVV10 in VASP. The learned potential PET-MAD ranked its faces and endings, and with D3 chose the arrangement, and but for magnetic metals and some other magnets set the film's thinning and inner displacements and each slab's far face, which DFT holds as they are. r²SCAN+rVV10 in our DFT code (PAW, 480 eV, dipole correction) relaxed up to 6 Å on each side of the interface, and the same atoms of each slab alone, for up to three pairs of endings. The values are those of the pair with the highest work of separation less the cost of its two cuts, which is the potential's less what the bare slabs gain in DFT. Band edges are those of the unstrained bulk crystals in HSE06, plus any spin–orbit shift, lined up by the atoms' potentials in each slab's middle, and followed to the interface along any field there. The spin–orbit shifts of TlI are HSE06's own, on that build. They're how far the whole zone's edges move, against the mean potential, when the coupling is turned on. The spin–orbit shifts of BaAgP are from r²SCAN in VASP.", "check_against_measurements": {"summary": "The valence offsets were compared with published measurements on 103 pairs, whatever face was measured, and the conduction offsets on 40, many of them derived from measured gaps. They were 0.91 and 0.93 eV off (root mean square). Half of the valence offsets were within 0.38 eV, but 19 missed by over 1 eV, and the worst by 3.9 eV. Sorted afterwards, those with a face that is said to be made neutral by a partly filled plane, or with a warning of a field, did no better than predicting no change, and those with a gap of over 6 eV were about 1.2 eV off. The work and the dipole are unchecked. About a fifth of the library was added after this comparison: most of its magnets, ordered alloys and semimetals, every crystal of over 24 atoms, and those with Pr, Nd or a noble gas.", "properties": {"valence offset": {"bar": "missed, with a mean error in a change of 0.92 eV, against a bar of 0.35 and 1.76 for predicting no change", "least_change_taken_as_resolved": "0.95 eV"}, "conduction offset": {"bar": "missed, with a mean error in a change of 0.70 eV, against a bar of 0.35 and 1.42 for predicting no change", "least_change_taken_as_resolved": "0.95 eV"}}}, "known_limit": "Our DFT code often warns that a k-mesh, which is shifted off Γ, lacks the crystal's symmetry. For 107 bulk crystals with that warning, the HSE06 gaps were within 0.1 eV of VASP's. Its effect on the slabs is untested.", "warnings": ["Nothing tests how far the two crystals would react in time, or whether this interface could be grown. Other faces, endings or oxygen contents can give very different values."], "caution": "Some of these results are doubtful; see the notes after them.", "substrate": {"formula": "BaAgP", "space_group": "P6_3/mmc", "lattice_lengths_A": [4.484, 4.484, 8.865], "face": "(0001)", "cells_in_the_ending": 2, "outer_planes_before_relaxing": "Ba, Ag₂P₂ at 2.2 Å", "on_the_relaxed_bare_face": "each element's outermost atom lies at a depth of 0.0 Å for Ba, 1.6 Å for Ag and 1.7 Å for P", "hse06_gap_eV": 0.73, "r2scan_rvv10_gap_without_spin_orbit_coupling_eV": 0.39, "spin_orbit_coupling_included": true, "bare_ionisation_energy_eV": 1.52, "bare_electron_affinity_eV": 0.78}, "film": {"formula": "TlI", "space_group": "Cmcm", "lattice_lengths_A": [4.593, 12.852, 5.215], "face": "(010)", "cells_in_the_ending": 1, "outer_planes_before_relaxing": "Tl, I at 0.4 Å", "on_the_relaxed_bare_face": "each element's outermost atom lies at a depth of 0.0 Å for Tl and 0.4 Å for I", "note": "The lattice lengths are the unstrained crystal's, and the bare levels the strained film's.", "hse06_gap_eV": 2.14, "r2scan_rvv10_gap_without_spin_orbit_coupling_eV": 2.4, "spin_orbit_coupling_included": true, "bare_ionisation_energy_eV": 5.21, "bare_electron_affinity_eV": 3.07}, "fit": "3 cells of TlI(010) on 4 of BaAgP(0001), with [100] along [11-20], in 69.6 Å² and 96 atoms; the film is strained by −0.7% and −2.4% in the plane and +0.9% along its normal", "values": {"valence_offset_eV": -2.17, "conduction_offset_eV": -0.76, "work_of_separation_J_per_m2": 0.67, "shortest_distance_across_A": 3.13, "interface_dipole_eV": 1.53, "alignment": "a broken gap (type III), with the lower conduction edge in TlI and the higher valence edge in BaAgP"}, "standard_errors": {}, "definitions": {"valence_offset_eV": "The film's valence edge less the substrate's.", "conduction_offset_eV": "The film's conduction edge less the substrate's.", "work_of_separation_J_per_m2": "The energy to part the interface into two relaxed slabs, with the film still strained.", "shortest_distance_across_A": "The shortest distance between an atom of the substrate and one of the film.", "interface_dipole_eV": "How far joining raises the film's levels against the substrate's, from where a common vacuum level puts them."}, "search": ["the learned potential PET-MAD, with D3's dispersion, relaxed 32 placings, and has a work of separation of 0.53 J/m² for this one", "BaAgP(0001) is made neutral by a partly filled outer plane, and ends, before relaxing and in 2 cells of its face, in Ba, Ag₂P₂ at 2.2 Å", "TlI ends, before relaxing and in one cell of its face, in Tl, I at 0.4 Å"], "other_endings": [], "bonding": "shortest distance across 3.13 Å (Tl–P, the film's atom first); contacts within 1.17 times their covalent radii and 0.7 Å of both atoms' shortest: Tl–Ag 4.3 per nm² at 3.14–3.24 Å, I–Ba 4.3 per nm² at 3.30–3.71 Å, Tl–Ba 2.9 per nm² at 3.64–3.67 Å", "structure": {"cell_A": [[4.484, 0.0, 0.0], [0.0, 15.532, 0.0], [0.0, 0.0, 56.0]], "symbols": "Ba Ag P Ag P Ba Ba Ag P Ag P Ba Ba Ag P Ag P Ba Ba Ag P Ag P Ba Ba Ag P Ag P Ba Ba Ag P Ag P Ba Ba Ag P Ag P Ba Ba Ag P Ag P Ba Ba Ag P Ag P Ba Ba Ag P Ag P Ba Tl I I Tl Tl I I Tl Tl I I Tl Tl I I Tl Tl I I Tl Tl I I Tl Tl I I Tl Tl I I Tl Tl I I Tl", "substrate_atoms": 60, "positions_from_the_learned_potential_A": [[4.48, 0.08, 7.62], [2.24, 1.42, 9.52], [2.24, 6.47, 9.31], [4.48, 5.01, 9.26], [4.48, 2.54, 9.66], [4.48, 15.49, 11.68], [2.24, 3.93, 11.65], [2.24, 6.47, 13.89], [2.24, 1.29, 13.89], [4.48, 2.59, 13.89], [0.0, 5.18, 13.89], [0.0, 0.0, 16.1], [2.24, 3.88, 16.1], [2.24, 1.29, 18.32], [2.24, 6.47, 18.32], [0.0, 5.18, 18.32], [4.48, 2.59, 18.32], [0.0, 0.0, 20.54], [2.24, 3.88, 20.54], [2.24, 6.47, 22.75], [2.24, 1.29, 22.75], [4.48, 2.59, 22.75], [0.0, 5.18, 22.75], [0.0, 0.07, 25.04], [2.24, 3.84, 25.01], [2.26, 1.18, 27.4], [2.24, 6.41, 26.94], [0.0, 5.29, 27.17], [0.01, 2.61, 27.32], [2.25, 3.97, 29.15], [4.48, 7.85, 7.62], [2.24, 9.19, 9.52], [2.24, 14.24, 9.31], [4.48, 12.78, 9.26], [4.48, 10.31, 9.66], [4.48, 7.72, 11.68], [2.24, 11.69, 11.65], [2.24, 14.24, 13.89], [2.24, 9.06, 13.89], [0.0, 10.35, 13.89], [0.0, 12.94, 13.89], [4.48, 7.77, 16.1], [2.24, 11.65, 16.1], [2.24, 9.06, 18.32], [2.24, 14.24, 18.32], [0.0, 12.94, 18.32], [0.0, 10.35, 18.32], [4.48, 7.77, 20.54], [2.24, 11.65, 20.54], [2.24, 14.24, 22.75], [2.24, 9.06, 22.75], [0.0, 10.35, 22.75], [0.0, 12.94, 22.75], [0.0, 7.8, 25.02], [2.24, 11.61, 24.97], [2.24, 8.88, 27.35], [2.24, 14.22, 26.99], [0.0, 13.08, 27.11], [4.48, 10.34, 27.24], [2.24, 11.71, 28.99], [2.31, 6.76, 48.38], [0.07, 9.36, 47.99], [2.27, 6.74, 45.08], [0.03, 9.33, 44.66], [0.07, 6.75, 41.93], [2.31, 9.34, 41.49], [0.07, 6.75, 38.59], [2.31, 9.34, 38.15], [2.29, 6.88, 35.52], [0.05, 9.36, 34.82], [2.29, 6.68, 31.85], [0.04, 9.24, 31.52], [2.31, 1.58, 48.38], [0.07, 4.18, 47.99], [2.27, 1.57, 45.08], [0.03, 4.16, 44.66], [0.07, 1.58, 41.93], [2.31, 4.16, 41.49], [0.07, 1.58, 38.59], [2.31, 4.16, 38.15], [2.29, 1.42, 35.55], [0.06, 4.15, 35.11], [2.28, 1.55, 31.91], [0.03, 4.14, 32.08], [2.31, 11.94, 48.38], [0.07, 14.53, 47.99], [2.27, 11.92, 45.08], [0.03, 14.51, 44.66], [0.07, 11.93, 41.93], [2.31, 14.52, 41.49], [0.07, 11.93, 38.59], [2.31, 14.52, 38.15], [2.29, 11.98, 35.66], [0.05, 14.52, 34.71], [2.3, 11.94, 32.3], [0.04, 14.61, 31.32]], "relaxed_positions_A": [[4.48, 0.08, 7.62], [2.24, 1.42, 9.52], [2.24, 6.47, 9.31], [4.48, 5.01, 9.26], [4.48, 2.54, 9.66], [4.48, 15.49, 11.68], [2.24, 3.93, 11.65], [2.24, 6.47, 13.89], [2.24, 1.29, 13.89], [4.48, 2.59, 13.89], [0.0, 5.18, 13.89], [0.0, 0.0, 16.1], [2.24, 3.88, 16.1], [2.24, 1.29, 18.32], [2.24, 6.47, 18.32], [0.0, 5.18, 18.32], [4.48, 2.59, 18.32], [0.0, 0.0, 20.54], [2.24, 3.88, 20.54], [2.24, 6.47, 22.75], [2.24, 1.29, 22.75], [4.48, 2.59, 22.75], [0.0, 5.18, 22.75], [0.0, 0.06, 24.94], [2.24, 3.88, 24.98], [2.25, 1.25, 27.39], [2.24, 6.42, 26.98], [0.0, 5.35, 27.22], [0.01, 2.58, 27.45], [2.25, 4.08, 29.27], [4.48, 7.85, 7.62], [2.24, 9.19, 9.52], [2.24, 14.24, 9.31], [4.48, 12.78, 9.26], [4.48, 10.31, 9.66], [4.48, 7.72, 11.68], [2.24, 11.69, 11.65], [2.24, 14.24, 13.89], [2.24, 9.06, 13.89], [0.0, 10.35, 13.89], [0.0, 12.94, 13.89], [4.48, 7.77, 16.1], [2.24, 11.65, 16.1], [2.24, 9.06, 18.32], [2.24, 14.24, 18.32], [0.0, 12.94, 18.32], [0.0, 10.35, 18.32], [4.48, 7.77, 20.54], [2.24, 11.65, 20.54], [2.24, 14.24, 22.75], [2.24, 9.06, 22.75], [0.0, 10.35, 22.75], [0.0, 12.94, 22.75], [0.0, 7.82, 25.03], [2.24, 11.58, 24.96], [2.24, 8.92, 27.38], [2.24, 14.27, 26.98], [-0.0, 13.03, 27.09], [4.48, 10.39, 27.3], [2.24, 11.79, 29.09], [2.29, 6.68, 48.42], [0.05, 9.27, 48.03], [2.26, 6.66, 45.12], [0.02, 9.25, 44.7], [0.05, 6.67, 41.97], [2.29, 9.26, 41.53], [0.05, 6.67, 38.63], [2.29, 9.26, 38.19], [2.29, 6.76, 35.45], [0.05, 9.22, 34.94], [2.29, 6.62, 31.98], [0.05, 9.23, 31.58], [2.29, 1.5, 48.42], [0.05, 4.1, 48.03], [2.26, 1.48, 45.12], [0.02, 4.07, 44.7], [0.05, 1.49, 41.97], [2.29, 4.08, 41.53], [0.05, 1.49, 38.63], [2.29, 4.08, 38.19], [2.29, 1.29, 35.37], [0.05, 4.07, 35.19], [2.27, 1.5, 31.94], [0.03, 3.93, 32.16], [2.29, 11.85, 48.42], [0.05, 14.45, 48.03], [2.26, 11.84, 45.12], [0.02, 14.43, 44.7], [0.05, 11.85, 41.97], [2.29, 14.43, 41.53], [0.05, 11.85, 38.63], [2.29, 14.43, 38.19], [2.29, 11.89, 35.62], [0.05, 14.39, 35.02], [2.32, 11.77, 32.38], [0.01, 15.5, 29.17]], "largest_force_eV_per_A": 0.033}, "notes_on_the_results": {"warnings": ["Alone, the slab of BaAgP has states deep in its gap, as a face that isn't fully reconstructed does. Its bare levels, the dipole and the work may therefore be far from a real surface's, and so may the line-up where the crystals hardly bond.", "The gap is broken only by edges that were corrected afterwards, with no charge allowed to follow.", "The joined cell has rearranged, moving an atom of Tl in TlI by 2.7 Å, and another search could end elsewhere.", "The crystals have begun to react or mix, and the values include that. These atoms have lost at least half of their shortest bonds to their own crystal, and are bonded to the other: 1 Tl of TlI (from I to P).", "The comparison with measurements had no search of the whole zone, and took every spin–orbit shift from r²SCAN, so it doesn't test how the edges of TlI are found here."]}, "run_times": ["structure search with the learned potential PET-MAD and D3 (96 atoms): 185 s on 16 vCPUs (AMD EPYC).", "r²SCAN+rVV10 potentials and edges of a bulk crystal in our DFT code, 2 runs (4 to 6 atoms): 6 to 8 s each on 16 vCPUs (AMD EPYC).", "HSE06 band edges of a bulk crystal in our DFT code, 2 runs (4 to 6 atoms): 8 to 13 s each on 16 vCPUs (AMD EPYC).", "r²SCAN+rVV10 relaxation of a slab in our DFT code, 2 runs (36 to 96 atoms): 18 to 659 s each on 16 vCPUs (AMD EPYC, Intel Xeon).", "r²SCAN+rVV10 single point of a slab in our DFT code, 2 runs (60 to 96 atoms): 323 to 988 s each on 16 vCPUs (AMD EPYC, Intel Xeon).", "r²SCAN+rVV10 relaxation of a slab in our DFT code (60 atoms): 310 s on 16 vCPUs (AMD EPYC).", "r²SCAN+rVV10 single point of a slab in our DFT code (36 atoms): 48 s on 16 vCPUs (Intel Xeon).", "HSE06 band edges of BaAgP, at listed points and over the zone, in our DFT code (6 atoms): 13 s on 16 vCPUs (AMD EPYC).", "HSE06 band edges of TlI, at listed points and over the zone, in our DFT code (4 atoms): 14 s on 16 vCPUs (Intel Xeon).", "HSE06 band edges of TlI over the zone, without and with spin–orbit coupling, each started from r²SCAN, in our DFT code (4 atoms): 87 s on 16 vCPUs (Intel Xeon)."]}